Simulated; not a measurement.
{"what": "Loss of a proton from Co(III) with 2 × ammonia, at a net charge of +3", "ligand": {"name": "ammonia", "as_a_neutral_molecule": "NH₃", "SMILES_without_its_movable_protons,_and_with_its_donors_numbered": "[NH3:1]"}, "about": "An equilibrium in water at 25 °C and infinite dilution, of the sort that decides what wet etches, cleans and polishes dissolve and keep in solution. A complex here has one central atom, and is given in its lowest form found, with whatever number of bound waters that has. Ions and ligands are crossed to fill series, so many of these species would really precipitate, polymerise or react further, or form too slowly to be seen, and none of that is considered.", "series": ["Loss of a proton from M(III) with 2 × ammonia, at a net charge of +3", "Loss of a proton from Co(III) with 2 × L, at a net charge of +3", "Loss of a proton from Co(III) with n × ammonia, at a net charge of +3", "Loss of a proton from Co(III) with 2 × ammonia, at a net charge of q"], "method": "The learned potential OrbMol-v2, with a cheap continuum and corrections from DFT, searched the number of bound waters, the donors, the protons' places, the shape and the conformation. The lowest forms were then relaxed in B3LYP-D4 by PySCF, in C-PCM water with SMD's radii, with def2-SVP on H to F, def2-TZVP on heavier atoms (less the main groups' f functions), and diffuse functions on N, chalcogens and halogens.", "no_result": "The calculation of one of its species failed. The self-consistent field didn't converge.", "run_times": ["a search by a learned potential (OrbMol-v2, with a cheap continuum), with single points by B3LYP-D4 in C-PCM water in PySCF, 4 runs (3 to 24 atoms): 18 to 361 s each on 8 vCPUs (AMD EPYC).", "relaxation of the likeliest forms by B3LYP-D4 in C-PCM water, in PySCF, 8 runs (20 to 24 atoms): 280 to 1,622 s each on 8 vCPUs (AMD EPYC, Intel Xeon).", "a search by a learned potential (OrbMol-v2, with a cheap continuum), with single points and forces by B3LYP-D4 in C-PCM water in PySCF, 4 runs (20 to 24 atoms): 230 to 575 s each on 8 vCPUs (AMD EPYC, Intel Xeon).", "a search by a learned potential (OrbMol-v2, with a cheap continuum and a closed-shell stand-in for the centre), with single points and forces by B3LYP-D4 in C-PCM water in PySCF, 2 runs (20 to 21 atoms): 362 to 400 s each on 8 vCPUs (AMD EPYC).", "relaxation of the likeliest forms by B3LYP-D4 in C-PCM water, in PySCF (3 atoms): 17 s on 4 vCPUs (AMD EPYC).", "vibrations by B3LYP-D4 in C-PCM water, in PySCF (3 atoms): 5 s on 4 vCPUs (AMD EPYC).", "def2-TZVPD single points in PySCF, in four functionals in SMD water, and in ωB97M-V also in C-PCM and a vacuum, 18 runs (3 to 24 atoms): 11 to 894 s each on 4 vCPUs (AMD EPYC, Intel Xeon).", "vibrations by B3LYP-D4 in C-PCM water, in PySCF, 2 runs (21 atoms): 290 to 394 s each on 16 vCPUs (AMD EPYC).", "a search of outer waters by a learned potential (OrbMol-v2, with a cheap continuum), 2 runs (57 atoms): 1,000 to 1,259 s each on 32 vCPUs (AMD EPYC).", "relaxation with outer waters by B3LYP-D4 in C-PCM water, in PySCF, 2 runs (57 atoms): 878 to 1,000 s each on 16 vCPUs (AMD EPYC).", "def2-TZVPD single points in PySCF, in three functionals in SMD water, 2 runs (57 atoms): 1,420 to 1,730 s each on 16 vCPUs (AMD EPYC, Intel Xeon).", "vibrations with outer waters by B3LYP-D4 in C-PCM water, in PySCF, 2 runs (57 atoms): 2,731 to 3,020 s each on 32 vCPUs (AMD EPYC, Intel Xeon).", "vibrations in PySCF, with no result: 205 s on 16 vCPUs (AMD EPYC)."]}